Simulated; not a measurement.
{"formula": "ZnAl4O7", "space_group": "C2/c", "property": "infrared spectrum", "method": {"name": "r²SCAN, from the harmonic vibrations at Γ and the Born charges", "program": "dft", "known_error": "In our tests of r²SCAN on 200 measured infrared and Raman lines of 41 crystals, half of the frequencies were within 1.6% and nine in ten within 7%, soft ones worst, but no intensity was compared with a measurement."}, "notes": ["By symmetry, the optical modes are 17Ag + 19Bg, seen in Raman spectra alone; and 16Au + 17Bu, seen in infrared spectra alone.", "Only a few kinds of bond are examined in naming a mode's motion, so it may also stretch others.", "The lines are at their harmonic, transverse frequencies. Stability away from Γ wasn't calculated. Intensities are areas, averaged over directions and for a mole of the formula as it's written. A relative one has the largest as 100, and is null where symmetry forbids the line. Brackets give the direction of the field that is absorbed. Only the main shares of the kinetic energy are given.", "The remaining notes are on the crystal's structure and ground state.", "The gap in r²SCAN is typically 20 to 30% too narrow, by our tests."], "caution": "Some of these results are doubtful; see the notes after them.", "structure": {"cell": {"a": 12.597, "b": 8.923, "c": 5.134, "beta": 109.3}, "sites": [["Zn", "4e", 0, 0.18, 0.25], ["Al", "8f", 0.1127, 0.4368, 0.6646], ["Al", "8f", 0.1564, 0.087, 0.8236], ["O", "4e", 0, 0.4706, 0.25], ["O", "8f", 0.108, 0.2434, 0.61], ["O", "8f", 0.1091, 0.0705, 0.1068], ["O", "8f", 0.1957, 0.4419, 0.0324]], "relaxed_in": "r²SCAN", "starting_structure": "a guess, made by putting other elements into another crystal's structure, and relaxing or resizing it with learned potentials"}, "values": {"infrared_active_lines": 33, "strongest_line_cm-1": 567, "its_intensity_km_per_mol": 1275, "total_intensity_km_per_mol": 7958, "highest_polar_longitudinal_frequency_cm-1": 975, "lines": [{"frequency_cm-1": 87, "symmetry": "Bu (⊥ b)", "relative_intensity": 52, "raman_active": false, "kinetic_energy": "O 70%, Al 29%"}, {"frequency_cm-1": 99, "symmetry": "Ag", "relative_intensity": null, "raman_active": true, "kinetic_energy": "Zn 73%, Al 16%"}, {"frequency_cm-1": 117, "symmetry": "Bg", "relative_intensity": null, "raman_active": true, "kinetic_energy": "Zn 47%, O 41%"}, {"frequency_cm-1": 128, "symmetry": "Au (∥ b)", "relative_intensity": 5, "raman_active": false, "kinetic_energy": "Zn 55%, O 28%, Al 17%"}, {"frequency_cm-1": 145, "symmetry": "Bg", "relative_intensity": null, "raman_active": true, "kinetic_energy": "Zn 74%, O 16%"}, {"frequency_cm-1": 154, "symmetry": "Bu (⊥ b)", "relative_intensity": 1, "raman_active": false, "kinetic_energy": "O 58%, Al 24%, Zn 19%"}, {"frequency_cm-1": 157, "symmetry": "Ag", "relative_intensity": null, "raman_active": true, "kinetic_energy": "O 53%, Al 47%"}, {"frequency_cm-1": 183, "symmetry": "Ag", "relative_intensity": null, "raman_active": true, "kinetic_energy": "O 58%, Al 37%"}, {"frequency_cm-1": 187, "symmetry": "Bu (⊥ b)", "relative_intensity": 2, "raman_active": false, "kinetic_energy": "Zn 46%, O 43%"}, {"frequency_cm-1": 192, "symmetry": "Bg", "relative_intensity": null, "raman_active": true, "kinetic_energy": "Al 55%, O 43%"}, {"frequency_cm-1": 207, "symmetry": "Au (∥ b)", "relative_intensity": 2, "raman_active": false, "kinetic_energy": "O 62%, Al 21%, Zn 16%"}, {"frequency_cm-1": 213, "symmetry": "Bg", "relative_intensity": null, "raman_active": true, "kinetic_energy": "O 56%, Al 33%"}, {"frequency_cm-1": 226, "symmetry": "Bu (⊥ b)", "relative_intensity": 9, "raman_active": false, "kinetic_energy": "Zn 48%, O 35%, Al 18%"}, {"frequency_cm-1": 228, "symmetry": "Bg", "relative_intensity": null, "raman_active": true, "kinetic_energy": "O 56%, Al 24%, Zn 20%"}, {"frequency_cm-1": 233, "symmetry": "Au (∥ b)", "relative_intensity": 0, "raman_active": false, "kinetic_energy": "O 86%"}, {"frequency_cm-1": 235, "symmetry": "Ag", "relative_intensity": null, "raman_active": true, "kinetic_energy": "O 53%, Al 35%"}, {"frequency_cm-1": 260, "symmetry": "Ag", "relative_intensity": null, "raman_active": true, "kinetic_energy": "O 51%, Al 48%"}, {"frequency_cm-1": 261, "symmetry": "Bg", "relative_intensity": null, "raman_active": true, "kinetic_energy": "O 56%, Zn 24%, Al 20%"}, {"frequency_cm-1": 271, "symmetry": "Bu (⊥ b)", "relative_intensity": 2, "raman_active": false, "kinetic_energy": "Al 49%, O 41%"}, {"frequency_cm-1": 282, "symmetry": "Bu (⊥ b)", "relative_intensity": 22, "raman_active": false, "kinetic_energy": "O 84%"}, {"frequency_cm-1": 293, "symmetry": "Au (∥ b)", "relative_intensity": 3, "raman_active": false, "kinetic_energy": "O 57%, Al 41%"}, {"frequency_cm-1": 293, "symmetry": "Ag", "relative_intensity": null, "raman_active": true, "kinetic_energy": "O 68%, Al 30%"}, {"frequency_cm-1": 314, "symmetry": "Bu (⊥ b)", "relative_intensity": 4, "raman_active": false, "kinetic_energy": "O 49%, Al 37%"}, {"frequency_cm-1": 317, "symmetry": "Au (∥ b)", "relative_intensity": 1, "raman_active": false, "kinetic_energy": "O 54%, Al 45%"}, {"frequency_cm-1": 330, "symmetry": "Bg", "relative_intensity": null, "raman_active": true, "kinetic_energy": "Al 56%, O 39%"}, {"frequency_cm-1": 346, "symmetry": "Ag", "relative_intensity": null, "raman_active": true, "kinetic_energy": "O 80%, Al 20%"}, {"frequency_cm-1": 354, "symmetry": "Bu (⊥ b)", "relative_intensity": 1, "raman_active": false, "kinetic_energy": "O 64%, Al 32%"}, {"frequency_cm-1": 357, "symmetry": "Bg", "relative_intensity": null, "raman_active": true, "kinetic_energy": "O 74%, Al 26%"}, {"frequency_cm-1": 365, "symmetry": "Au (∥ b)", "relative_intensity": 5, "raman_active": false, "kinetic_energy": "O 51%, Al 49%"}, {"frequency_cm-1": 374, "symmetry": "Ag", "relative_intensity": null, "raman_active": true, "kinetic_energy": "O 72%, Al 28%"}, {"frequency_cm-1": 405, "symmetry": "Au (∥ b)", "relative_intensity": 3, "raman_active": false, "kinetic_energy": "O 56%, Al 44%"}, {"frequency_cm-1": 427, "symmetry": "Ag", "relative_intensity": null, "raman_active": true, "kinetic_energy": "O 67%, Al 29%"}, {"frequency_cm-1": 435, "symmetry": "Au (∥ b)", "relative_intensity": 3, "raman_active": false, "kinetic_energy": "O 57%, Al 43%"}, {"frequency_cm-1": 444, "symmetry": "Bg", "relative_intensity": null, "raman_active": true, "kinetic_energy": "O 49%, Al 46%"}, {"frequency_cm-1": 464, "symmetry": "Bu (⊥ b)", "relative_intensity": 2, "raman_active": false, "kinetic_energy": "Al 58%, O 38%"}, {"frequency_cm-1": 473, "symmetry": "Bg", "relative_intensity": null, "raman_active": true, "kinetic_energy": "Al 59%, O 37%"}, {"frequency_cm-1": 483, "symmetry": "Bu (⊥ b)", "relative_intensity": 5, "raman_active": false, "kinetic_energy": "Al 51%, O 42%"}, {"frequency_cm-1": 489, "symmetry": "Ag", "relative_intensity": null, "raman_active": true, "kinetic_energy": "O 64%, Al 36%"}, {"frequency_cm-1": 498, "symmetry": "Bg", "relative_intensity": null, "raman_active": true, "kinetic_energy": "O 68%, Al 26%"}, {"frequency_cm-1": 530, "symmetry": "Au (∥ b)", "relative_intensity": 18, "raman_active": false, "kinetic_energy": "O 68%, Al 32%"}, {"frequency_cm-1": 540, "symmetry": "Ag", "relative_intensity": null, "raman_active": true, "kinetic_energy": "Al 58%, O 42%"}, {"frequency_cm-1": 565, "symmetry": "Bg", "relative_intensity": null, "raman_active": true, "kinetic_energy": "Al 50%, O 49%"}, {"frequency_cm-1": 567, "symmetry": "Bu (⊥ b)", "relative_intensity": 100, "raman_active": false, "kinetic_energy": "O 70%, Al 29%", "motion": "stretches Al–O"}, {"frequency_cm-1": 599, "symmetry": "Ag", "relative_intensity": null, "raman_active": true, "kinetic_energy": "Al 52%, O 48%", "motion": "stretches Al–O"}, {"frequency_cm-1": 602, "symmetry": "Au (∥ b)", "relative_intensity": 4, "raman_active": false, "kinetic_energy": "Al 76%, O 24%", "motion": "stretches Al–O"}, {"frequency_cm-1": 619, "symmetry": "Bg", "relative_intensity": null, "raman_active": true, "kinetic_energy": "O 63%, Al 36%", "motion": "stretches Al–O"}, {"frequency_cm-1": 631, "symmetry": "Bu (⊥ b)", "relative_intensity": 33, "raman_active": false, "kinetic_energy": "O 79%, Al 20%", "motion": "stretches Al–O"}, {"frequency_cm-1": 644, "symmetry": "Ag", "relative_intensity": null, "raman_active": true, "kinetic_energy": "O 62%, Al 38%", "motion": "stretches Al–O"}, {"frequency_cm-1": 652, "symmetry": "Au (∥ b)", "relative_intensity": 31, "raman_active": false, "kinetic_energy": "Al 59%, O 41%", "motion": "stretches Al–O"}, {"frequency_cm-1": 655, "symmetry": "Bu (⊥ b)", "relative_intensity": 34, "raman_active": false, "kinetic_energy": "O 55%, Al 45%", "motion": "stretches Al–O"}, {"frequency_cm-1": 680, "symmetry": "Bg", "relative_intensity": null, "raman_active": true, "kinetic_energy": "O 73%, Al 27%", "motion": "stretches Al–O"}, {"frequency_cm-1": 695, "symmetry": "Au (∥ b)", "relative_intensity": 27, "raman_active": false, "kinetic_energy": "O 74%, Al 26%", "motion": "stretches Al–O"}, {"frequency_cm-1": 708, "symmetry": "Ag", "relative_intensity": null, "raman_active": true, "kinetic_energy": "O 51%, Al 49%", "motion": "stretches Al–O"}, {"frequency_cm-1": 709, "symmetry": "Bg", "relative_intensity": null, "raman_active": true, "kinetic_energy": "O 62%, Al 38%", "motion": "stretches Al–O"}, {"frequency_cm-1": 726, "symmetry": "Bu (⊥ b)", "relative_intensity": 75, "raman_active": false, "kinetic_energy": "O 68%, Al 32%", "motion": "stretches Al–O"}, {"frequency_cm-1": 737, "symmetry": "Bg", "relative_intensity": null, "raman_active": true, "kinetic_energy": "O 83%, Al 17%", "motion": "stretches Al–O"}, {"frequency_cm-1": 754, "symmetry": "Au (∥ b)", "relative_intensity": 0, "raman_active": false, "kinetic_energy": "O 66%, Al 33%", "motion": "stretches Al–O"}, {"frequency_cm-1": 773, "symmetry": "Au (∥ b)", "relative_intensity": 0, "raman_active": false, "kinetic_energy": "O 80%, Al 20%", "motion": "stretches Al–O"}, {"frequency_cm-1": 780, "symmetry": "Ag", "relative_intensity": null, "raman_active": true, "kinetic_energy": "O 70%, Al 30%", "motion": "stretches Al–O"}, {"frequency_cm-1": 781, "symmetry": "Bu (⊥ b)", "relative_intensity": 58, "raman_active": false, "kinetic_energy": "O 68%, Al 32%", "motion": "stretches Al–O"}, {"frequency_cm-1": 786, "symmetry": "Bg", "relative_intensity": null, "raman_active": true, "kinetic_energy": "O 81%, Al 19%", "motion": "stretches Al–O"}, {"frequency_cm-1": 811, "symmetry": "Au (∥ b)", "relative_intensity": 2, "raman_active": false, "kinetic_energy": "O 81%, Al 19%", "motion": "stretches Al–O"}, {"frequency_cm-1": 827, "symmetry": "Ag", "relative_intensity": null, "raman_active": true, "kinetic_energy": "O 76%, Al 24%", "motion": "stretches Al–O"}, {"frequency_cm-1": 828, "symmetry": "Bg", "relative_intensity": null, "raman_active": true, "kinetic_energy": "O 78%, Al 22%", "motion": "stretches Al–O"}, {"frequency_cm-1": 838, "symmetry": "Bu (⊥ b)", "relative_intensity": 28, "raman_active": false, "kinetic_energy": "O 85%, Al 15%", "motion": "stretches Al–O"}, {"frequency_cm-1": 859, "symmetry": "Bg", "relative_intensity": null, "raman_active": true, "kinetic_energy": "O 76%, Al 24%", "motion": "stretches Al–O"}, {"frequency_cm-1": 859, "symmetry": "Au (∥ b)", "relative_intensity": 85, "raman_active": false, "kinetic_energy": "O 75%, Al 25%", "motion": "stretches Al–O"}, {"frequency_cm-1": 901, "symmetry": "Bu (⊥ b)", "relative_intensity": 5, "raman_active": false, "kinetic_energy": "O 73%, Al 27%", "motion": "stretches Al–O"}, {"frequency_cm-1": 912, "symmetry": "Ag", "relative_intensity": null, "raman_active": true, "kinetic_energy": "O 76%, Al 24%", "motion": "stretches Al–O"}]}, "ground_state": {"method": "r²SCAN", "program": "dft", "energy_above_hull_meV_per_atom": 88, "magnetic_order": "none"}, "notes_on_the_results": {"notes": ["The second strongest line, at 859 cm⁻¹, is 85% as strong as the strongest, so a small error could make them change places.", "The Born charges, as means over directions and each element's atoms, are 2.12 for Zn, 2.70 for Al and −1.85 for O. A line's dipole needn't follow from the mean Born charges, since their principal values run from −2.35 to −1.19 for O."]}, "run_times": {"this_property": ["r²SCAN DFPT Γ-point phonons, permittivity and Born charges with their ground state (24 atoms, 36 k-points, further k-points of its own for the field's response): 39 s on 16 vCPUs (AMD EPYC)."]}}